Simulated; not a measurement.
{"material": "Cmcm HfSi₂(010) on R3m GeTe(11-20)", "family": "metals on semiconductors and insulators", "design": {"substrate": "GeTe", "film": "HfSi2", "fit": 1}, "method": "One abrupt interface between two stoichiometric slabs in vacuum, at 0 K, with the film strained to the substrate. Indices are on the axes of each space group's standard setting. Each crystal was relaxed beforehand in r²SCAN+rVV10 in VASP. The learned potential PET-MAD ranked its faces and endings, and with D3 chose the arrangement, and but for magnetic metals and some other magnets set the film's thinning and inner displacements and each slab's far face, which DFT holds as they are. r²SCAN+rVV10 in our DFT code (PAW, 480 eV, dipole correction) relaxed up to 6 Å on each side of the interface, and the same atoms of each slab alone, for up to three pairs of endings. The values are those of the pair with the highest work of separation less the cost of its two cuts, which is the potential's less what the bare slabs gain in DFT. Band edges are those of the unstrained bulk crystals in HSE06, plus any spin–orbit shift, lined up by the atoms' potentials in each slab's middle, and followed to the interface along any field there. The spin–orbit shifts of GeTe are HSE06's own, on that build. They're how far the whole zone's edges move, against the mean potential, when the coupling is turned on.", "check_against_measurements": {"summary": "The barriers were compared with published measurements on 249 pairs, whatever face was measured and with a pair's two barriers related by its measured gap, and were 0.45 eV off for electrons and 0.53 for holes (root mean square), with the largest misses on wide gaps. Their differences between two substrates under one metal beat predicting none, though for electrons only narrowly without the gaps of over 5 eV, but those between two metals on one substrate didn't: they were 0.44 eV off against 0.38, though 70% of those measured at 0.2 eV or more had the right sign. The works were compared with those of 62 pairs, mostly from liquid drops on ceramics or glass and then raised by 28% (the median by which the solid metals' calculated surface energies exceed their liquids' measured surface tensions), and were 0.76 J/m² too high on average, most of all on nitrides, SiC and diamond, and their differences were worse than predicting none (1.04 against 0.54 J/m²). The dipole is unchecked. Where two metals' barriers were calculated to differ by 0.65 eV or more, the measured difference was typically a third of that, so a ranking of metals is the calculation's, and may not hold in real contacts. The 25 electron barriers that were calculated at 0.6 eV or less, with 1.5 eV or more for holes, were 0.5 eV too low on average. About a fifth of the library was added after this comparison: most of its magnets, ordered alloys and semimetals, every crystal of over 24 atoms, and those with Pr, Nd or a noble gas. Eleven electron barriers with those metals, seven of them Cr's, were then 0.77 eV off, or 0.43 without Cr on BN, which was 2.2 eV too low. Three more were stopped unfinished.", "properties": {"electron barrier": {"bar": "missed, with an error in a change of substrate of 0.63 eV, against a bar of 0.40 and 1.31 for predicting no change", "least_change_taken_as_resolved": "0.65 eV"}, "hole barrier": {"bar": "missed, with an error in a change of substrate of 0.80 eV, against a bar of 0.40 and 1.71 for predicting no change", "least_change_taken_as_resolved": "0.8 eV"}}, "failed": {"a barrier's change between two metals on one substrate": "an error of 0.44 eV, against a bar of 0.40 and 0.38 for predicting no change", "work of separation": "an error in a change of 1.04 J/m², against a bar of 0.45 and 0.54 for predicting no change"}}, "known_limit": "Against measurements of liquid metals on crystals with a gap, this method's works of separation did worse than predicting no change. They are those of ideal, clean faces, and can be many times the measured ones, above all on diamond, SiC and nitrides. Our DFT code often warns that a k-mesh, which is shifted off Γ, lacks the crystal's symmetry. For 107 bulk crystals with that warning, the HSE06 gaps were within 0.1 eV of VASP's. Its effect on the slabs is untested.", "warnings": ["Nothing tests how far the two crystals would react in time, or whether this interface could be grown. Other faces, endings or oxygen contents can give very different values."], "caution": "Some of these results are doubtful; see the notes after them.", "substrate": {"formula": "GeTe", "space_group": "R3m", "lattice_lengths_A": [4.177, 4.177, 10.751], "face": "(11-20)", "cells_in_the_ending": 1, "outer_planes_before_relaxing": "GeTe, GeTe at 2.1 Å", "on_the_relaxed_bare_face": "each element's outermost atom lies at a depth of 0.0 Å for Te and 0.2 Å for Ge", "hse06_gap_eV": 0.6, "r2scan_rvv10_gap_without_spin_orbit_coupling_eV": 0.55, "spin_orbit_coupling_included": true, "bare_ionisation_energy_eV": 4.65, "bare_electron_affinity_eV": 4.05}, "film": {"formula": "HfSi2", "space_group": "Cmcm", "lattice_lengths_A": [3.649, 14.542, 3.638], "face": "(010)", "cells_in_the_ending": 1, "outer_planes_before_relaxing": "Hf, Si at 0.8 Å, Si at 2.3 Å", "on_the_relaxed_bare_face": "each element's outermost atom lies at a depth of 0.0 Å for Si and 0.9 Å for Hf", "note": "The lattice lengths are the unstrained crystal's, and the bare levels the strained film's.", "bare_work_function_eV": 4.36}, "fit": "6 cells of HfSi₂(010) on 3 of GeTe(11-20), with [100] along [1-100], in 77.8 Å² and 138 atoms; the film is strained by −0.9% and −1.5% in the plane and +1.2% along its normal", "values": {"electron_barrier_eV": 0.54, "hole_barrier_eV": 0.06, "work_of_separation_J_per_m2": 1.85, "shortest_distance_across_A": 2.43, "interface_dipole_eV": -0.23}, "standard_errors": {}, "definitions": {"electron_barrier_eV": "The substrate's conduction edge less the Fermi level.", "hole_barrier_eV": "The Fermi level less the substrate's valence edge.", "work_of_separation_J_per_m2": "The energy to part the interface into two relaxed slabs, with the film still strained.", "shortest_distance_across_A": "The shortest distance between an atom of the substrate and one of the film.", "interface_dipole_eV": "How far joining raises the film's levels against the substrate's, from where a common vacuum level puts them."}, "search": ["the learned potential PET-MAD, with D3's dispersion, relaxed 30 placings of 3 pairs of endings, and has a work of separation of 2.00 J/m² for this one", "GeTe ends, before relaxing and in one cell of its face, in GeTe, GeTe at 2.1 Å", "HfSi₂ ends, before relaxing and in one cell of its face, in Hf, Si at 0.8 Å, Si at 2.3 Å"], "other_endings": ["in the same DFT with HfSi₂ ending in Si, Hf at 0.8 Å, Si₂ at 2.9 Å, which ranks 0.23 J/m² behind: electron barrier 0.50 eV, hole barrier 0.10 eV, dipole −0.23 eV and work of separation 1.43 J/m², with a bare work function of 4.33 eV for HfSi₂ and Si–Ge nearest across (its joined cell's furthest atom, of Ge, moved 1.88 Å; less sure, for a rearranged joined cell and the start of a reaction or of mixing)", "in the same DFT with HfSi₂ ending in Si₂, Hf at 2.1 Å, Si at 2.9 Å, which ranks 0.73 J/m² behind: electron barrier 0.70 eV, hole barrier −0.10 eV, dipole +0.64 eV and work of separation 1.11 J/m², with a bare work function of 5.40 eV for HfSi₂ and Si–Ge nearest across (its joined cell's furthest atom, of Ge, moved 1.02 Å; less sure, for charge in r²SCAN's own bands and a negative barrier)"], "bonding": "shortest distance across 2.43 Å (Si–Ge, the film's atom first); contacts within 1.17 times their covalent radii and 0.7 Å of both atoms' shortest: Si–Ge 2.6 per nm² at 2.43–2.59 Å, Hf–Ge 10.3 per nm² at 2.72–2.93 Å, Hf–Te 7.7 per nm² at 2.89–3.15 Å", "structure": {"cell_A": [[-4.039, 6.002, 0.0], [-8.92, -6.002, 0.0], [0.0, 0.0, 50.4]], "symbols": "Ge Te Ge Te Ge Te Ge Te Ge Te Ge Te Ge Te Ge Te Ge Te Ge Te Ge Te Ge Te Ge Te Ge Te Ge Te Ge Te Ge Te Ge Te Ge Te Ge Te Ge Te Ge Te Ge Te Ge Te Ge Te Ge Te Ge Te Ge Te Ge Te Ge Te Ge Te Ge Te Ge Te Si Si Hf Si Si Hf Si Si Hf Si Si Hf Si Si Hf Si Si Hf Si Si Hf Si Si Hf Si Si Hf Si Si Hf Si Si Hf Si Si Hf Si Si Hf Si Si Hf Si Si Hf Si Si Hf Si Si Hf Si Si Hf Si Si Hf Si Si Hf Si Si Hf Si Si Hf Si Si Hf Si Si Hf", "substrate_atoms": 66, "positions_from_the_learned_potential_A": [[-0.3, 0.07, 7.56], [-4.53, 2.76, 7.29], [-6.56, 2.94, 9.17], [-2.52, -0.22, 9.36], [-0.09, 0.08, 11.64], [-4.5, 2.79, 11.56], [-6.36, 2.99, 13.62], [-2.47, -0.21, 13.62], [-4.06, 5.99, 15.71], [-4.49, 2.79, 15.71], [-6.36, 2.99, 17.8], [-2.47, -0.21, 17.8], [-4.06, 5.99, 19.89], [-4.49, 2.79, 19.89], [-6.36, 2.99, 21.97], [-2.47, -0.21, 21.97], [-0.15, -0.06, 24.2], [-4.49, 2.79, 24.08], [-6.36, 3.05, 26.12], [-2.41, -0.21, 26.18], [-12.1, 0.5, 28.65], [-4.66, 2.82, 28.58], [-8.94, 0.07, 7.56], [-9.13, -3.24, 7.29], [-2.24, 2.94, 9.17], [-11.16, -0.22, 9.36], [-8.73, 0.08, 11.64], [-9.1, -3.21, 11.56], [-2.04, 2.99, 13.62], [-11.11, -0.21, 13.62], [-8.66, -0.01, 15.71], [-9.09, -3.21, 15.71], [-2.04, 2.99, 17.8], [-11.11, -0.21, 17.8], [-8.66, -0.01, 19.89], [-9.09, -3.21, 19.89], [-2.04, 2.99, 21.97], [-11.11, -0.21, 21.97], [-8.65, -0.04, 24.15], [-9.14, -3.23, 24.17], [-2.24, 3.02, 26.14], [-11.13, -0.22, 26.2], [-7.55, 0.19, 28.96], [-9.34, -3.15, 28.29], [-4.62, 0.07, 7.56], [-8.85, 2.76, 7.29], [-6.84, -3.07, 9.17], [-6.84, -0.22, 9.36], [-4.41, 0.08, 11.64], [-4.78, -3.21, 11.56], [-6.64, -3.01, 13.62], [-6.79, -0.21, 13.62], [-4.34, -0.01, 15.71], [-8.81, 2.79, 15.71], [-6.64, -3.01, 17.8], [-6.79, -0.21, 17.8], [-4.34, -0.01, 19.89], [-4.77, -3.21, 19.89], [-6.64, -3.01, 21.97], [-6.79, -0.21, 21.97], [-4.38, -0.07, 24.2], [-8.79, 2.8, 24.11], [-6.76, -2.96, 26.0], [-6.68, -0.25, 26.13], [-2.86, -0.33, 29.11], [-8.86, 2.4, 28.27], [-3.3, 3.65, 43.11], [-3.78, 1.16, 43.1], [-4.79, 2.65, 40.94], [-2.29, 2.15, 40.25], [-5.8, 4.16, 38.67], [-3.3, 3.66, 37.89], [-4.31, 5.16, 35.78], [-4.79, 2.65, 35.77], [-5.8, 4.17, 33.69], [-3.27, 3.67, 32.9], [-4.78, 2.63, 31.47], [-2.3, 2.1, 30.55], [-1.28, 0.65, 43.11], [-5.8, 4.16, 43.1], [-2.77, -0.35, 40.94], [-4.31, 5.16, 40.25], [-3.78, 1.16, 38.67], [-1.28, 0.66, 37.89], [-2.29, 2.16, 35.78], [-2.77, -0.35, 35.77], [-3.77, 1.15, 33.69], [-1.25, 0.68, 32.89], [-2.79, -0.34, 31.51], [-4.42, 5.09, 30.6], [-6.27, 1.65, 43.11], [-6.75, -0.84, 43.1], [-7.76, 0.65, 40.94], [-5.26, 0.15, 40.25], [-8.77, 2.16, 38.67], [-6.28, 1.66, 37.89], [-7.28, 3.16, 35.78], [-7.76, 0.65, 35.77], [-8.78, 2.15, 33.67], [-6.27, 1.66, 32.98], [-7.73, 0.69, 31.45], [-5.23, 0.24, 30.56], [-4.25, -1.35, 43.11], [-8.77, 2.16, 43.1], [-5.74, -2.35, 40.94], [-7.28, 3.16, 40.25], [-6.75, -0.84, 38.67], [-4.26, -1.34, 37.89], [-5.26, 0.16, 35.78], [-5.74, -2.35, 35.77], [-6.76, -0.85, 33.67], [-4.3, -1.37, 32.91], [-5.74, -2.3, 31.23], [-7.22, 3.17, 30.54], [-9.24, -0.35, 43.11], [-9.73, -2.84, 43.1], [-10.73, -1.35, 40.94], [-8.24, -1.85, 40.25], [-11.75, 0.16, 38.67], [-9.25, -0.34, 37.89], [-10.26, 1.16, 35.78], [-10.73, -1.35, 35.77], [-11.74, 0.17, 33.66], [-9.28, -0.36, 32.85], [-10.78, -1.35, 31.24], [-8.27, -1.82, 30.68], [-7.23, -3.35, 43.11], [-11.75, 0.16, 43.1], [-8.71, -4.35, 40.94], [-10.26, 1.15, 40.25], [-9.73, -2.84, 38.67], [-7.23, -3.34, 37.89], [-8.24, -1.84, 35.78], [-8.71, -4.35, 35.77], [-9.71, -2.85, 33.66], [-7.21, -3.34, 32.8], [-8.7, -4.39, 31.28], [-10.19, 1.16, 30.59]], "relaxed_positions_A": [[-0.3, 0.07, 7.56], [-4.53, 2.76, 7.29], [-6.56, 2.94, 9.17], [-2.52, -0.22, 9.36], [-0.09, 0.08, 11.64], [-4.5, 2.79, 11.56], [-6.36, 2.99, 13.62], [-2.47, -0.21, 13.62], [-4.06, 5.99, 15.71], [-4.49, 2.79, 15.71], [-6.36, 2.99, 17.8], [-2.47, -0.21, 17.8], [-4.06, 5.99, 19.89], [-4.49, 2.79, 19.89], [-6.36, 2.99, 21.97], [-2.47, -0.21, 21.97], [-0.12, -0.01, 24.14], [-4.49, 2.78, 24.08], [-6.42, 3.06, 26.06], [-2.45, -0.21, 26.16], [-12.14, 0.52, 28.57], [-4.24, 3.08, 28.35], [-8.94, 0.07, 7.56], [-9.13, -3.24, 7.29], [-2.24, 2.94, 9.17], [-11.16, -0.22, 9.36], [-8.73, 0.08, 11.64], [-9.1, -3.21, 11.56], [-2.04, 2.99, 13.62], [-11.11, -0.21, 13.62], [-8.66, -0.01, 15.71], [-9.09, -3.21, 15.71], [-2.04, 2.99, 17.8], [-11.11, -0.21, 17.8], [-8.66, -0.01, 19.89], [-9.09, -3.21, 19.89], [-2.04, 2.99, 21.97], [-11.11, -0.21, 21.97], [-8.64, -0.05, 24.11], [-9.05, -3.2, 24.08], [-2.34, 3.07, 26.21], [-11.11, -0.17, 26.14], [-7.5, 0.17, 28.88], [-9.27, -3.1, 28.22], [-4.62, 0.07, 7.56], [-8.85, 2.76, 7.29], [-6.84, -3.07, 9.17], [-6.84, -0.22, 9.36], [-4.41, 0.08, 11.64], [-4.78, -3.21, 11.56], [-6.64, -3.01, 13.62], [-6.79, -0.21, 13.62], [-4.34, -0.01, 15.71], [-8.81, 2.79, 15.71], [-6.64, -3.01, 17.8], [-6.79, -0.21, 17.8], [-4.34, -0.01, 19.89], [-4.77, -3.21, 19.89], [-6.64, -3.01, 21.97], [-6.79, -0.21, 21.97], [-4.37, -0.05, 24.15], [-8.75, 2.78, 24.09], [-6.82, -2.98, 25.91], [-6.71, -0.27, 26.09], [-2.95, -0.37, 29.11], [-8.84, 2.36, 28.26], [-3.38, 3.66, 43.18], [-3.86, 1.16, 43.16], [-4.87, 2.66, 41.01], [-2.37, 2.16, 40.32], [-5.88, 4.16, 38.74], [-3.38, 3.66, 37.96], [-4.39, 5.16, 35.85], [-4.87, 2.66, 35.84], [-5.87, 4.17, 33.73], [-3.37, 3.66, 32.83], [-4.88, 2.64, 31.35], [-2.38, 2.09, 30.48], [-1.36, 0.65, 43.18], [-5.88, 4.16, 43.16], [-2.85, -0.34, 41.01], [-4.39, 5.16, 40.32], [-3.86, 1.16, 38.74], [-1.36, 0.66, 37.96], [-2.37, 2.16, 35.85], [-2.85, -0.34, 35.84], [-3.84, 1.16, 33.73], [-1.33, 0.67, 32.93], [-2.85, -0.34, 31.53], [-4.48, 5.12, 30.53], [-6.35, 1.66, 43.18], [-6.84, -0.84, 43.16], [-7.84, 0.66, 41.01], [-5.35, 0.16, 40.32], [-8.85, 2.16, 38.74], [-6.36, 1.66, 37.96], [-7.36, 3.16, 35.85], [-7.84, 0.66, 35.84], [-8.86, 2.15, 33.72], [-6.35, 1.66, 32.94], [-7.82, 0.68, 31.4], [-5.3, 0.17, 30.66], [-4.33, -1.35, 43.18], [-8.85, 2.16, 43.16], [-5.82, -2.34, 41.01], [-7.36, 3.16, 40.32], [-6.83, -0.84, 38.74], [-4.34, -1.34, 37.96], [-5.35, 0.16, 35.85], [-5.82, -2.34, 35.84], [-6.85, -0.84, 33.72], [-4.36, -1.35, 32.97], [-5.82, -2.31, 31.35], [-7.35, 3.2, 30.59], [-9.33, -0.35, 43.18], [-9.81, -2.84, 43.16], [-10.81, -1.34, 41.01], [-8.32, -1.84, 40.32], [-11.83, 0.16, 38.74], [-9.33, -0.34, 37.96], [-10.34, 1.16, 35.85], [-10.81, -1.34, 35.84], [-11.82, 0.15, 33.69], [-9.34, -0.35, 32.85], [-10.83, -1.34, 31.26], [-8.32, -1.84, 30.65], [-7.31, -3.35, 43.18], [-11.83, 0.16, 43.16], [-8.8, -4.35, 41.01], [-10.34, 1.16, 40.32], [-9.81, -2.84, 38.74], [-7.31, -3.34, 37.96], [-8.32, -1.84, 35.85], [-8.8, -4.35, 35.84], [-9.81, -2.84, 33.71], [-7.32, -3.35, 32.87], [-8.78, -4.39, 31.27], [-10.28, 1.19, 30.58]], "largest_force_eV_per_A": 0.054}, "notes_on_the_results": {"warnings": ["The joined cell has rearranged, moving an atom of Ge in GeTe by 1.7 Å, and another search could end elsewhere.", "The crystals have begun to react or mix, and the values include that. These atoms have lost at least half of their shortest bonds to their own crystal, and are bonded to the other: 1 Ge of GeTe (from Te to Si).", "Alone, the slab of HfSi₂ has rearranged, moving an atom of Si by 1.6 Å. Its bare levels are that slab's, and the work is measured against it.", "The comparison with measurements had no search of the whole zone, and took every spin–orbit shift from r²SCAN, so it doesn't test how the edges of GeTe are found here."]}, "run_times": ["structure search with the learned potential PET-MAD and D3 (138 atoms): 188 s on 16 vCPUs (Intel Xeon).", "r²SCAN+rVV10 potentials and edges of a bulk crystal in our DFT code (2 atoms): 11 s on 16 vCPUs (AMD EPYC).", "HSE06 band edges of a bulk crystal in our DFT code (2 atoms): 11 s on 16 vCPUs (AMD EPYC).", "r²SCAN+rVV10 relaxation of a slab in our DFT code, 7 runs (66 to 138 atoms): 64 to 613 s each on 16 vCPUs (AMD EPYC, Intel Xeon).", "r²SCAN+rVV10 single point of a slab in our DFT code, 3 runs (138 atoms): 370 to 796 s each on 60 vCPUs (Intel Xeon).", "r²SCAN+rVV10 single point of a slab in our DFT code, 4 runs (66 to 72 atoms): 93 to 127 s each on 16 vCPUs (AMD EPYC).", "HSE06 band edges of GeTe, at listed points and over the zone, in our DFT code (2 atoms): 11 s on 16 vCPUs (AMD EPYC).", "HSE06 band edges of GeTe over the zone, without and with spin–orbit coupling, each started from r²SCAN, in our DFT code (2 atoms): 110 s on 16 vCPUs (Intel Xeon)."]}